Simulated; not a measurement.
{"material": "P-3m1 Ag₂BaS₂(0001) on P4₂/mnm GeO₂(100)", "family": "junctions of semiconductors and insulators", "design": {"substrate": "GeO2", "film": "Ag2BaS2", "fit": 1}, "method": "One abrupt interface between two stoichiometric slabs in vacuum, at 0 K, with the film strained to the substrate. Indices are on the axes of each space group's standard setting. Each crystal was relaxed beforehand in r²SCAN+rVV10 in VASP. The learned potential PET-MAD ranked its faces and endings, and with D3 chose the arrangement, and but for magnetic metals and some other magnets set the film's thinning and inner displacements and each slab's far face, which DFT holds as they are. r²SCAN+rVV10 in our DFT code (PAW, 480 eV, dipole correction) relaxed up to 6 Å on each side of the interface, and the same atoms of each slab alone, for up to three pairs of endings. The values are those of the pair with the highest work of separation less the cost of its two cuts, which is the potential's less what the bare slabs gain in DFT. Band edges are those of the unstrained bulk crystals in HSE06, plus any spin–orbit shift from r²SCAN in VASP, lined up by the atoms' potentials in each slab's middle, and followed to the interface along any field there.", "check_against_measurements": {"summary": "The valence offsets were compared with published measurements on 103 pairs, whatever face was measured, and the conduction offsets on 40, many of them derived from measured gaps. They were 0.91 and 0.93 eV off (root mean square). Half of the valence offsets were within 0.38 eV, but 19 missed by over 1 eV, and the worst by 3.9 eV. Sorted afterwards, those with a face that is said to be made neutral by a partly filled plane, or with a warning of a field, did no better than predicting no change, and those with a gap of over 6 eV were about 1.2 eV off. The work and the dipole are unchecked. About a fifth of the library was added after this comparison: most of its magnets, ordered alloys and semimetals, every crystal of over 24 atoms, and those with Pr, Nd or a noble gas.", "properties": {"valence offset": {"bar": "missed, with a mean error in a change of 0.92 eV, against a bar of 0.35 and 1.76 for predicting no change", "least_change_taken_as_resolved": "0.95 eV"}, "conduction offset": {"bar": "missed, with a mean error in a change of 0.70 eV, against a bar of 0.35 and 1.42 for predicting no change", "least_change_taken_as_resolved": "0.95 eV"}}}, "warnings": ["Nothing tests how far the two crystals would react in time, or whether this interface could be grown. Other faces, endings or oxygen contents can give very different values."], "caution": "Some of these results are doubtful; see the notes after them.", "substrate": {"formula": "GeO2", "space_group": "P4_2/mnm", "lattice_lengths_A": [4.4, 4.4, 2.875], "face": "(100)", "cells_in_the_ending": 1, "outer_planes_before_relaxing": "O, Ge at 0.9 Å, O at 1.7 Å, O at 2.2 Å", "on_the_relaxed_bare_face": "each element's outermost atom lies at a depth of 0.0 Å for O and 1.0 Å for Ge", "hse06_gap_eV": 3.75, "r2scan_rvv10_gap_without_spin_orbit_coupling_eV": 2.51, "spin_orbit_coupling_included": true, "bare_ionisation_energy_eV": 9.57, "bare_electron_affinity_eV": 5.82}, "film": {"formula": "Ag2BaS2", "space_group": "P-3m1", "lattice_lengths_A": [4.353, 4.353, 7.203], "face": "(0001)", "cells_in_the_ending": 1, "outer_planes_before_relaxing": "Ag, S at 0.9 Å, Ba at 2.7 Å", "on_the_relaxed_bare_face": "each element's outermost atom lies at a depth of 0.0 Å for Ag, 0.5 Å for S and 2.5 Å for Ba", "note": "The lattice lengths are the unstrained crystal's, and the bare levels the strained film's.", "hse06_gap_eV": 1.99, "r2scan_rvv10_gap_without_spin_orbit_coupling_eV": 1.36, "spin_orbit_coupling_included": true, "bare_ionisation_energy_eV": 5.53, "bare_electron_affinity_eV": 3.55}, "fit": "4 cells of Ag₂BaS₂(0001) on 5 of GeO₂(100), with [11-20] along [010], in 63.2 Å² and 200 atoms; the film is strained by +1.1% and −4.7% in the plane and +1.8% along its normal", "values": {"valence_offset_eV": 3.3, "conduction_offset_eV": 1.54, "work_of_separation_J_per_m2": 0.42, "shortest_distance_across_A": 2.52, "interface_dipole_eV": -0.74, "alignment": "staggered (type II), with the lower conduction edge in GeO₂ and the higher valence edge in Ag₂BaS₂"}, "standard_errors": {"valence_offset_eV": 0.2, "conduction_offset_eV": 0.2, "interface_dipole_eV": 0.2}, "definitions": {"valence_offset_eV": "The film's valence edge less the substrate's.", "conduction_offset_eV": "The film's conduction edge less the substrate's.", "work_of_separation_J_per_m2": "The energy to part the interface into two relaxed slabs, with the film still strained.", "shortest_distance_across_A": "The shortest distance between an atom of the substrate and one of the film.", "interface_dipole_eV": "How far joining raises the film's levels against the substrate's, from where a common vacuum level puts them.", "standard_errors": "Rough allowances for tied endings, a field in a slab, charge in r²SCAN's bands or a semimetal's gap on the k-mesh. They aren't statistical, and leave out the method's own error."}, "search": ["the learned potential PET-MAD, with D3's dispersion, relaxed 32 placings, and has a work of separation of 0.54 J/m² for this one", "GeO₂ ends, before relaxing and in one cell of its face, in O, Ge at 0.9 Å, O at 1.7 Å, O at 2.2 Å", "Ag₂BaS₂ ends, before relaxing and in one cell of its face, in Ag, S at 0.9 Å, Ba at 2.7 Å"], "other_endings": [], "bonding": "shortest distance across 2.52 Å (Ag–O, the film's atom first); contacts within 1.17 times their covalent radii and 0.7 Å of both atoms' shortest: none", "structure": {"cell_A": [[0.0, 4.4, 0.0], [-14.376, 0.0, 0.0], [0.0, 0.0, 60.48]], "symbols": "O Ge O O Ge O O Ge O O Ge O O Ge O O Ge O O Ge O O Ge O O Ge O O Ge O O Ge O O Ge O O Ge O O Ge O O Ge O O Ge O O Ge O O Ge O O Ge O O Ge O O Ge O O Ge O O Ge O O Ge O O Ge O O Ge O O Ge O O Ge O O Ge O O Ge O O Ge O O Ge O O Ge O O Ge O O Ge O O Ge O O Ge O O Ge O O Ge O O Ge O Ag S Ba S Ag Ag S Ba S Ag Ag S Ba S Ag Ag S Ba S Ag Ag S Ba S Ag Ag S Ba S Ag Ag S Ba S Ag Ag S Ba S Ag Ag S Ba S Ag Ag S Ba S Ag Ag S Ba S Ag Ag S Ba S Ag Ag S Ba S Ag Ag S Ba S Ag Ag S Ba S Ag Ag S Ba S Ag", "substrate_atoms": 120, "positions_from_the_learned_potential_A": [[-11.5, 1.6, 6.83], [-10.06, 2.12, 7.8], [-11.5, 3.2, 8.57], [-10.06, 0.92, 9.19], [-11.5, 0.0, 10.0], [-10.06, 3.54, 10.84], [-11.5, 1.34, 11.35], [-10.06, 2.2, 12.2], [-11.5, 3.06, 13.06], [-10.06, 0.86, 13.55], [-11.5, 0.0, 14.4], [-10.06, 3.54, 15.26], [-11.5, 1.34, 15.75], [-10.06, 2.2, 16.6], [-11.5, 3.06, 17.46], [-10.06, 0.86, 17.95], [-11.5, 0.0, 18.8], [-10.06, 3.55, 19.69], [-11.5, 1.34, 20.19], [-10.06, 2.22, 21.01], [-11.5, 3.12, 21.87], [-10.06, 1.01, 22.48], [-11.51, 4.34, 23.21], [-10.06, 3.79, 24.2], [-8.63, 1.6, 6.83], [-7.19, 2.12, 7.8], [-8.63, 3.2, 8.57], [-7.19, 0.92, 9.19], [-8.63, 0.0, 10.0], [-7.19, 3.54, 10.84], [-8.63, 1.34, 11.35], [-7.19, 2.2, 12.2], [-8.63, 3.06, 13.06], [-7.19, 0.86, 13.55], [-8.63, 0.0, 14.4], [-7.19, 3.54, 15.26], [-8.63, 1.34, 15.75], [-7.19, 2.2, 16.6], [-8.63, 3.06, 17.46], [-7.19, 0.86, 17.95], [-8.63, 0.0, 18.8], [-7.19, 3.55, 19.68], [-8.63, 1.34, 20.19], [-7.19, 2.21, 20.99], [-8.62, 3.12, 21.86], [-7.19, 1.01, 22.44], [-8.62, 4.34, 23.2], [-7.17, 3.87, 24.23], [-5.75, 1.6, 6.83], [-4.31, 2.12, 7.8], [-5.75, 3.2, 8.57], [-4.31, 0.92, 9.19], [-5.75, 0.0, 10.0], [-4.31, 3.54, 10.84], [-5.75, 1.34, 11.35], [-4.31, 2.2, 12.2], [-5.75, 3.06, 13.06], [-4.31, 0.86, 13.55], [-5.75, 0.0, 14.4], [-4.31, 3.54, 15.26], [-5.75, 1.34, 15.75], [-4.31, 2.2, 16.6], [-5.75, 3.06, 17.46], [-4.31, 0.86, 17.95], [-5.75, 0.0, 18.8], [-4.31, 3.55, 19.68], [-5.75, 1.34, 20.18], [-4.31, 2.21, 20.99], [-5.75, 3.12, 21.85], [-4.31, 1.02, 22.45], [-5.73, 4.34, 23.19], [-4.3, 3.78, 24.17], [-2.88, 1.6, 6.83], [-1.44, 2.12, 7.8], [-2.88, 3.2, 8.57], [-1.44, 0.92, 9.19], [-2.88, 0.0, 10.0], [-1.44, 3.54, 10.84], [-2.88, 1.34, 11.35], [-1.44, 2.2, 12.2], [-2.88, 3.06, 13.06], [-1.44, 0.86, 13.55], [-2.88, 0.0, 14.4], [-1.44, 3.54, 15.26], [-2.88, 1.34, 15.75], [-1.44, 2.2, 16.6], [-2.88, 3.06, 17.46], [-1.44, 0.86, 17.95], [-2.88, 0.0, 18.8], [-1.44, 3.55, 19.67], [-2.88, 1.34, 20.18], [-1.44, 2.21, 20.99], [-2.87, 3.12, 21.83], [-1.44, 1.01, 22.43], [-2.87, 4.33, 23.18], [-1.45, 3.83, 24.19], [-0.0, 1.6, 6.83], [-12.94, 2.12, 7.8], [-14.38, 3.2, 8.57], [-12.94, 0.92, 9.19], [-14.38, 0.0, 10.0], [-12.94, 3.54, 10.84], [-0.0, 1.34, 11.35], [-12.94, 2.2, 12.2], [0.0, 3.06, 13.06], [-12.94, 0.86, 13.55], [0.0, 0.0, 14.4], [-12.94, 3.54, 15.26], [0.0, 1.34, 15.75], [-12.94, 2.2, 16.6], [0.0, 3.06, 17.46], [-12.94, 0.86, 17.95], [0.0, 0.0, 18.8], [-12.94, 3.55, 19.68], [-14.37, 1.35, 20.18], [-12.94, 2.21, 21.0], [-0.0, 3.12, 21.85], [-12.94, 1.01, 22.45], [-0.01, 4.34, 23.19], [-12.96, 3.85, 24.22], [-0.45, 2.77, 53.65], [-13.69, 0.58, 53.14], [-1.73, 0.58, 51.17], [-0.58, 2.78, 49.3], [-13.82, 0.58, 48.38], [-0.52, 2.78, 46.62], [-13.73, 0.58, 45.71], [-1.78, 0.58, 43.83], [-0.61, 2.78, 41.95], [-13.82, 0.58, 41.05], [-0.52, 2.78, 39.28], [-13.73, 0.58, 38.38], [-1.78, 0.58, 36.5], [-0.61, 2.78, 34.62], [-13.82, 0.58, 33.72], [-0.52, 2.78, 31.95], [-13.76, 0.59, 31.07], [-1.83, 0.56, 29.11], [-0.67, 2.72, 27.28], [-13.88, 0.5, 26.6], [-11.23, 0.57, 53.65], [-10.09, 2.78, 53.14], [-12.51, 2.78, 51.17], [-11.37, 0.58, 49.3], [-10.23, 2.78, 48.38], [-11.3, 0.58, 46.62], [-10.14, 2.78, 45.71], [-12.56, 2.78, 43.83], [-11.39, 0.58, 41.95], [-10.23, 2.78, 41.05], [-11.3, 0.58, 39.28], [-10.14, 2.78, 38.38], [-12.56, 2.78, 36.5], [-11.39, 0.58, 34.62], [-10.23, 2.78, 33.72], [-11.3, 0.58, 31.95], [-10.17, 2.76, 31.08], [-12.6, 2.8, 29.11], [-11.43, 0.65, 27.26], [-10.29, 2.85, 26.53], [-7.64, 2.77, 53.65], [-6.5, 0.58, 53.14], [-8.92, 0.58, 51.17], [-7.77, 2.78, 49.3], [-6.64, 0.58, 48.38], [-7.71, 2.78, 46.62], [-6.55, 0.58, 45.71], [-8.97, 0.58, 43.83], [-7.8, 2.78, 41.95], [-6.64, 0.58, 41.05], [-7.71, 2.78, 39.28], [-6.55, 0.58, 38.38], [-8.97, 0.58, 36.5], [-7.8, 2.78, 34.62], [-6.64, 0.58, 33.72], [-7.71, 2.78, 31.95], [-6.57, 0.58, 31.08], [-9.03, 0.55, 29.13], [-7.87, 2.71, 27.31], [-6.73, 0.5, 26.58], [-4.04, 0.57, 53.65], [-2.91, 2.78, 53.14], [-5.32, 2.78, 51.17], [-4.18, 0.58, 49.3], [-3.04, 2.78, 48.38], [-4.11, 0.58, 46.62], [-2.95, 2.78, 45.71], [-5.37, 2.78, 43.83], [-4.2, 0.58, 41.95], [-3.04, 2.78, 41.05], [-4.11, 0.58, 39.28], [-2.95, 2.78, 38.38], [-5.37, 2.78, 36.5], [-4.2, 0.58, 34.62], [-3.04, 2.78, 33.72], [-4.11, 0.58, 31.95], [-2.98, 2.77, 31.07], [-5.43, 2.8, 29.12], [-4.27, 0.64, 27.27], [-3.12, 2.86, 26.56]], "relaxed_positions_A": [[-11.5, 1.6, 6.83], [-10.06, 2.12, 7.8], [-11.5, 3.2, 8.57], [-10.06, 0.92, 9.19], [-11.5, 0.0, 10.0], [-10.06, 3.54, 10.84], [-11.5, 1.34, 11.35], [-10.06, 2.2, 12.2], [-11.5, 3.06, 13.06], [-10.06, 0.86, 13.55], [-11.5, 0.0, 14.4], [-10.06, 3.54, 15.26], [-11.5, 1.34, 15.75], [-10.06, 2.2, 16.6], [-11.5, 3.06, 17.46], [-10.06, 0.86, 17.95], [-11.5, 0.0, 18.8], [-10.06, 3.54, 19.66], [-11.5, 1.34, 20.17], [-10.07, 2.2, 21.02], [-11.5, 3.12, 21.84], [-10.06, 1.0, 22.46], [-11.51, 4.33, 23.22], [-10.06, 3.76, 24.18], [-8.63, 1.6, 6.83], [-7.19, 2.12, 7.8], [-8.63, 3.2, 8.57], [-7.19, 0.92, 9.19], [-8.63, 0.0, 10.0], [-7.19, 3.54, 10.84], [-8.63, 1.34, 11.35], [-7.19, 2.2, 12.2], [-8.63, 3.06, 13.06], [-7.19, 0.86, 13.55], [-8.63, 0.0, 14.4], [-7.19, 3.54, 15.26], [-8.63, 1.34, 15.75], [-7.19, 2.2, 16.6], [-8.63, 3.06, 17.46], [-7.19, 0.86, 17.95], [-8.63, 0.0, 18.8], [-7.19, 3.54, 19.66], [-8.63, 1.34, 20.17], [-7.19, 2.2, 21.0], [-8.62, 3.11, 21.83], [-7.19, 1.0, 22.43], [-8.62, 4.33, 23.2], [-7.17, 3.83, 24.19], [-5.75, 1.6, 6.83], [-4.31, 2.12, 7.8], [-5.75, 3.2, 8.57], [-4.31, 0.92, 9.19], [-5.75, 0.0, 10.0], [-4.31, 3.54, 10.84], [-5.75, 1.34, 11.35], [-4.31, 2.2, 12.2], [-5.75, 3.06, 13.06], [-4.31, 0.86, 13.55], [-5.75, 0.0, 14.4], [-4.31, 3.54, 15.26], [-5.75, 1.34, 15.75], [-4.31, 2.2, 16.6], [-5.75, 3.06, 17.46], [-4.31, 0.86, 17.95], [-5.75, 0.0, 18.8], [-4.32, 3.53, 19.64], [-5.74, 1.34, 20.16], [-4.31, 2.21, 21.0], [-5.75, 3.12, 21.81], [-4.31, 1.01, 22.44], [-5.74, 4.33, 23.19], [-4.3, 3.74, 24.14], [-2.88, 1.6, 6.83], [-1.44, 2.12, 7.8], [-2.88, 3.2, 8.57], [-1.44, 0.92, 9.19], [-2.88, 0.0, 10.0], [-1.44, 3.54, 10.84], [-2.88, 1.34, 11.35], [-1.44, 2.2, 12.2], [-2.88, 3.06, 13.06], [-1.44, 0.86, 13.55], [-2.88, 0.0, 14.4], [-1.44, 3.54, 15.26], [-2.88, 1.34, 15.75], [-1.44, 2.2, 16.6], [-2.88, 3.06, 17.46], [-1.44, 0.86, 17.95], [-2.88, 0.0, 18.8], [-1.44, 3.54, 19.65], [-2.88, 1.34, 20.16], [-1.44, 2.21, 21.0], [-2.88, 3.13, 21.81], [-1.44, 1.0, 22.42], [-2.88, 4.33, 23.18], [-1.46, 3.8, 24.17], [-0.0, 1.6, 6.83], [-12.94, 2.12, 7.8], [-14.38, 3.2, 8.57], [-12.94, 0.92, 9.19], [-14.38, 0.0, 10.0], [-12.94, 3.54, 10.84], [-0.0, 1.34, 11.35], [-12.94, 2.2, 12.2], [0.0, 3.06, 13.06], [-12.94, 0.86, 13.55], [0.0, 0.0, 14.4], [-12.94, 3.54, 15.26], [0.0, 1.34, 15.75], [-12.94, 2.2, 16.6], [0.0, 3.06, 17.46], [-12.94, 0.86, 17.95], [0.0, 0.0, 18.8], [-12.94, 3.54, 19.66], [-14.38, 1.34, 20.17], [-12.93, 2.2, 21.01], [0.0, 3.12, 21.82], [-12.94, 1.0, 22.44], [-0.01, 4.33, 23.19], [-12.96, 3.79, 24.19], [-0.44, 2.76, 53.57], [-13.68, 0.56, 53.06], [-1.72, 0.57, 51.09], [-0.58, 2.76, 49.22], [-13.82, 0.56, 48.3], [-0.51, 2.76, 46.54], [-13.73, 0.56, 45.63], [-1.77, 0.56, 43.75], [-0.6, 2.76, 41.87], [-13.82, 0.56, 40.97], [-0.51, 2.76, 39.2], [-13.73, 0.56, 38.3], [-1.77, 0.56, 36.42], [-0.6, 2.76, 34.54], [-13.82, 0.56, 33.64], [-0.51, 2.76, 31.87], [-13.76, 0.57, 30.97], [-1.83, 0.55, 29.08], [-0.66, 2.71, 27.15], [-13.89, 0.51, 26.56], [-11.22, 0.56, 53.57], [-10.09, 2.76, 53.06], [-12.5, 2.76, 51.09], [-11.36, 0.56, 49.22], [-10.22, 2.76, 48.3], [-11.29, 0.56, 46.54], [-10.13, 2.76, 45.63], [-12.56, 2.76, 43.75], [-11.38, 0.56, 41.87], [-10.22, 2.76, 40.97], [-11.29, 0.56, 39.2], [-10.13, 2.76, 38.3], [-12.56, 2.76, 36.42], [-11.38, 0.56, 34.54], [-10.22, 2.76, 33.64], [-11.29, 0.56, 31.87], [-10.17, 2.76, 30.99], [-12.6, 2.77, 29.07], [-11.43, 0.61, 27.12], [-10.29, 2.8, 26.5], [-7.63, 2.76, 53.57], [-6.49, 0.56, 53.06], [-8.91, 0.57, 51.09], [-7.77, 2.76, 49.22], [-6.63, 0.56, 48.3], [-7.7, 2.76, 46.54], [-6.54, 0.56, 45.63], [-8.96, 0.56, 43.75], [-7.79, 2.76, 41.87], [-6.63, 0.56, 40.97], [-7.7, 2.76, 39.2], [-6.54, 0.56, 38.3], [-8.96, 0.56, 36.42], [-7.79, 2.76, 34.54], [-6.63, 0.56, 33.64], [-7.7, 2.76, 31.87], [-6.57, 0.57, 30.98], [-9.03, 0.55, 29.1], [-7.86, 2.71, 27.19], [-6.72, 0.51, 26.57], [-4.04, 0.56, 53.57], [-2.9, 2.76, 53.06], [-5.32, 2.76, 51.09], [-4.17, 0.56, 49.22], [-3.04, 2.76, 48.3], [-4.11, 0.56, 46.54], [-2.95, 2.76, 45.63], [-5.37, 2.76, 43.75], [-4.2, 0.56, 41.87], [-3.04, 2.76, 40.97], [-4.11, 0.56, 39.2], [-2.95, 2.76, 38.3], [-5.37, 2.76, 36.42], [-4.2, 0.56, 34.54], [-3.04, 2.76, 33.64], [-4.11, 0.56, 31.87], [-2.98, 2.76, 30.98], [-5.42, 2.78, 29.09], [-4.26, 0.62, 27.14], [-3.12, 2.82, 26.52]], "largest_force_eV_per_A": 0.136}, "notes_on_the_results": {"warnings": ["The slab of GeO₂ carries a field, by which its levels are put 0.16 eV lower at the interface than in its middle. The values are less sure for that.", "The slab of Ag₂BaS₂ carries a field, by which its levels are put 0.15 eV higher at the interface than in its middle. The values are less sure for that.", "In r²SCAN's narrower gaps the two crystals' bands overlap, so charge that passes between them may make the offsets too small."]}, "run_times": ["structure search with the learned potential PET-MAD and D3 (200 atoms): 495 s on 16 vCPUs (Intel Xeon).", "r²SCAN+rVV10 potentials and edges of a bulk crystal in our DFT code, 2 runs (5 to 6 atoms): 4 to 6 s each on 16 vCPUs (AMD EPYC).", "HSE06 band edges of a bulk crystal in our DFT code, 2 runs (5 to 6 atoms): 5 to 7 s each on 16 vCPUs (AMD EPYC).", "r²SCAN+rVV10 relaxation of a slab in our DFT code, 3 runs (80 to 200 atoms): 60 to 1,436 s each on 16 vCPUs (Intel Xeon).", "r²SCAN+rVV10 single point of a slab in our DFT code, 3 runs (80 to 200 atoms): 139 to 388 s each on 16 vCPUs (Intel Xeon)."]}